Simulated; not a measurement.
{"formula": "Cm3SbO7", "space_group": "Cmcm", "property": "Bader charges", "method": {"name": "r²SCAN, with Bader's analysis of the density", "program": "our DFT code", "known_error": "In our tests on over 100 crystals, our DFT code's and VASP's mean charges of an element differed by 0.01 e in the median, and by about 0.3 e at most, in perchlorates, where our DFT code's match a calculation with all the electrons."}, "notes": ["A Bader charge is not an oxidation state: in a salt it's usually smaller, and in an alloy it also counts how the atoms share the space.", "Our own script averages the atoms' charges, and gives any maximum of the density on a bond between two like atoms of a non-metal or metalloid to those atoms.", "The values leave out spin–orbit coupling.", "The remaining notes are on the crystal's structure and ground state.", "Nearly all the compounds of Cm from which the hull is built are copies of like elements' compounds, so a missing competing phase is likelier than usual.", "The gap in r²SCAN is typically 20 to 30% too narrow, by our tests.", "With spin–orbit coupling a gap in r²SCAN is usually too narrow, so it needn't be nearer the real one than the gap without.", "r²SCAN can choose the wrong magnetic order, or give one to a crystal that really has none."], "structure": {"cell": {"a": 7.61, "b": 10.816, "c": 7.656}, "sites": [["Cm", "4a", 0, 0, 0], ["Cm", "8g", 0.234, 0.2665, 0.25], ["Sb", "4b", 0, 0.5, 0], ["O", "4c", 0, 0.135, 0.25], ["O", "4c", 0, 0.4376, 0.25], ["O", "4c", 0, 0.8701, 0.25], ["O", "16h", 0.1914, 0.3778, 0.5298]], "relaxed_in": "r²SCAN", "starting_structure": "a guess, made by putting other elements into another crystal's structure, with its cell estimated from like compounds, by learned potentials and a fit to DFT's volumes"}, "values": {"mean_charges_e": {"Cm": 2.13, "Sb": 3.05, "O": -1.35}, "mean_basin_volumes_Å3": {"Cm": 17.2, "Sb": 9.2, "O": 13.8}}, "ground_state": {"method": "r²SCAN", "program": "our DFT code", "energy_above_hull_meV_per_atom": 0, "magnetic_order": "antiferromagnetic"}, "notes_on_the_results": {"notes": ["The remaining notes are on the crystal's structure and ground state.", "The crystal's relaxation began in space group C222_1 with 22 atoms in the primitive cell, and ended within 0.03 Å of the higher symmetry of space group Cmcm."]}, "run_times": {"this_property": ["Our DFT code, r²SCAN single point with Bader charges (22 atoms, 128 k-points, spin-polarised): 2.4 min on 16 vCPUs (Intel Xeon)."]}}